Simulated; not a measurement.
{"material": "Pbcn Rh₂S₃(001) on Fddd Ag₂SeO₄(011)", "family": "junctions of semiconductors and insulators", "design": {"substrate": "Ag2SeO4", "film": "Rh2S3", "fit": 1}, "method": "One abrupt interface between two stoichiometric slabs in vacuum, at 0 K, with the film strained to the substrate. Indices are on the axes of each space group's standard setting. Each crystal was relaxed beforehand in r²SCAN+rVV10 in VASP. The learned potential PET-MAD ranked its faces and endings, and with D3 chose the arrangement, and but for magnetic metals and some other magnets set the film's thinning and inner displacements and each slab's far face, which DFT holds as they are. r²SCAN+rVV10 in our DFT code (PAW, 480 eV, dipole correction) relaxed up to 6 Å on each side of the interface, and the same atoms of each slab alone, for up to three pairs of endings. The values are those of the pair with the highest work of separation less the cost of its two cuts, which is the potential's less what the bare slabs gain in DFT. Band edges are those of the unstrained bulk crystals in HSE06, plus any spin–orbit shift from r²SCAN in VASP, lined up by the atoms' potentials in each slab's middle, and followed to the interface along any field there.", "check_against_measurements": {"summary": "The valence offsets were compared with published measurements on 103 pairs, whatever face was measured, and the conduction offsets on 40, many of them derived from measured gaps. They were 0.91 and 0.93 eV off (root mean square). Half of the valence offsets were within 0.38 eV, but 19 missed by over 1 eV, and the worst by 3.9 eV. Sorted afterwards, those with a face that is said to be made neutral by a partly filled plane, or with a warning of a field, did no better than predicting no change, and those with a gap of over 6 eV were about 1.2 eV off. The work and the dipole are unchecked. About a fifth of the library was added after this comparison: most of its magnets, ordered alloys and semimetals, every crystal of over 24 atoms, and those with Pr, Nd or a noble gas.", "properties": {"valence offset": {"bar": "missed, with a mean error in a change of 0.92 eV, against a bar of 0.35 and 1.76 for predicting no change", "least_change_taken_as_resolved": "0.95 eV"}, "conduction offset": {"bar": "missed, with a mean error in a change of 0.70 eV, against a bar of 0.35 and 1.42 for predicting no change", "least_change_taken_as_resolved": "0.95 eV"}}}, "known_limit": "Our DFT code often warns that a k-mesh, which is shifted off Γ, lacks the crystal's symmetry. For 107 bulk crystals with that warning, the HSE06 gaps were within 0.1 eV of VASP's. Its effect on the slabs is untested.", "warnings": ["Nothing tests how far the two crystals would react in time, or whether this interface could be grown. Other faces, endings or oxygen contents can give very different values."], "caution": "Some of these results are doubtful; see the notes after them.", "substrate": {"formula": "Ag2SeO4", "space_group": "Fddd", "lattice_lengths_A": [5.957, 10.39, 12.924], "face": "(011)", "cells_in_the_ending": 1, "outer_planes_before_relaxing": "Ag₂O₂, Se₂O₂ at 1.4 Å, O₂ at 1.7 Å, Ag₂O₂ at 2.9 Å", "on_the_relaxed_bare_face": "each element's outermost atom lies at a depth of 0.0 Å for O, 0.5 Å for Ag and 1.3 Å for Se", "hse06_gap_eV": 2.03, "r2scan_rvv10_gap_without_spin_orbit_coupling_eV": 0.72, "spin_orbit_coupling_included": true, "bare_ionisation_energy_eV": 7.1, "bare_electron_affinity_eV": 5.06}, "film": {"formula": "Rh2S3", "space_group": "Pbcn", "lattice_lengths_A": [8.486, 5.989, 6.145], "face": "(001)", "cells_in_the_ending": 1, "outer_planes_before_relaxing": "S, S₂ at 0.9 Å, Rh₂ at 1.3 Å, Rh₂ at 1.7 Å (the cut goes through a plane of S₂, and leaves it partly filled, with S)", "on_the_relaxed_bare_face": "each element's outermost atom lies at a depth of 0.0 Å for S and 1.3 Å for Rh", "note": "The lattice lengths are the unstrained crystal's, and the bare levels the strained film's.", "hse06_gap_eV": 1.14, "r2scan_rvv10_gap_without_spin_orbit_coupling_eV": 0.46, "spin_orbit_coupling_included": true, "bare_ionisation_energy_eV": 6.31, "bare_electron_affinity_eV": 5.17}, "fit": "1 cell of Rh₂S₃(001) on 1 of Ag₂SeO₄(011), with [010] along [100], in 49.4 Å² and 164 atoms; the film is strained by −0.5% and −2.3% in the plane and +1.1% along its normal", "values": {"valence_offset_eV": 0.74, "conduction_offset_eV": -0.15, "work_of_separation_J_per_m2": 1.06, "shortest_distance_across_A": 2.19, "interface_dipole_eV": -0.05, "alignment": "straddling (type I), with the lower conduction edge in Rh₂S₃ and the higher valence edge in Rh₂S₃"}, "standard_errors": {}, "definitions": {"valence_offset_eV": "The film's valence edge less the substrate's.", "conduction_offset_eV": "The film's conduction edge less the substrate's.", "work_of_separation_J_per_m2": "The energy to part the interface into two relaxed slabs, with the film still strained.", "shortest_distance_across_A": "The shortest distance between an atom of the substrate and one of the film.", "interface_dipole_eV": "How far joining raises the film's levels against the substrate's, from where a common vacuum level puts them."}, "search": ["the learned potential PET-MAD, with D3's dispersion, relaxed 32 placings, and has a work of separation of 0.99 J/m² for this one", "Ag₂SeO₄ ends, before relaxing and in one cell of its face, in Ag₂O₂, Se₂O₂ at 1.4 Å, O₂ at 1.7 Å, Ag₂O₂ at 2.9 Å", "Rh₂S₃ ends, before relaxing and in one cell of its face, in S, S₂ at 0.9 Å, Rh₂ at 1.3 Å, Rh₂ at 1.7 Å (the cut goes through a plane of S₂, and leaves it partly filled, with S)"], "other_endings": [], "bonding": "shortest distance across 2.19 Å (Rh–O, the film's atom first); contacts within 1.17 times their covalent radii and 0.7 Å of both atoms' shortest: Rh–O 2.0 per nm² at 2.19 Å, S–Ag 8.1 per nm² at 2.38–2.78 Å, Rh–Ag 2.0 per nm² at 2.69 Å", "structure": {"cell_A": [[5.957, 0.0, 0.0], [0.0, 8.291, 0.0], [0.0, 0.0, 64.0]], "symbols": "Ag Ag O O O O Se Se O O O O Ag Ag Ag Ag O O O O Se Se O O O O Ag Ag Ag Ag O O O O Se Se O O O O Ag Ag Ag Ag O O O O Se Se O O O O Ag Ag Ag Ag O O O O Se Se O O O O Ag Ag Ag Ag O O O O Se Se O O O O Ag Ag S S S Rh Rh Rh Rh S S S S S S Rh Rh Rh Rh S S S S S S Rh Rh Rh Rh S S S S S S Rh Rh Rh Rh S S S S S S Rh Rh Rh Rh S S S S S S Rh Rh Rh Rh S S S S S S Rh Rh Rh Rh S S S S S S Rh Rh Rh Rh S S S", "substrate_atoms": 84, "positions_from_the_learned_potential_A": [[4.48, 4.5, 8.27], [2.94, 0.35, 8.26], [0.47, 3.71, 7.75], [0.99, 7.86, 7.75], [4.94, 1.06, 8.82], [2.48, 5.21, 8.81], [1.5, 3.87, 9.02], [5.93, 8.02, 9.03], [2.47, 2.54, 9.18], [4.96, 6.69, 9.2], [0.83, 8.18, 10.45], [0.65, 4.03, 10.45], [2.88, 6.81, 10.55], [4.54, 2.66, 10.55], [1.51, 1.82, 11.61], [5.94, 5.96, 11.61], [3.53, 0.47, 11.76], [3.92, 4.62, 11.76], [2.04, 6.1, 12.95], [5.4, 1.95, 12.95], [4.47, 0.58, 13.12], [2.98, 4.73, 13.12], [5.4, 7.51, 13.3], [2.04, 3.36, 13.3], [3.91, 4.85, 14.5], [3.53, 0.71, 14.5], [5.96, 3.54, 14.6], [1.49, 7.69, 14.6], [4.47, 6.81, 15.7], [2.98, 2.66, 15.7], [0.55, 5.5, 15.8], [0.94, 1.35, 15.8], [5.02, 2.84, 17.0], [2.43, 6.99, 17.0], [1.49, 5.62, 17.17], [0.0, 1.47, 17.17], [2.43, 4.25, 17.35], [5.02, 0.11, 17.35], [0.94, 1.6, 18.54], [0.55, 5.74, 18.54], [2.98, 0.29, 18.65], [4.47, 4.43, 18.65], [1.49, 3.55, 19.74], [0.0, 7.7, 19.74], [3.53, 2.24, 19.85], [3.91, 6.39, 19.85], [2.04, 7.88, 21.05], [5.4, 3.73, 21.05], [4.47, 2.36, 21.22], [2.98, 6.51, 21.22], [5.4, 1.0, 21.4], [2.04, 5.14, 21.4], [3.91, 6.63, 22.59], [3.53, 2.49, 22.59], [5.96, 5.32, 22.7], [1.49, 1.18, 22.7], [4.47, 0.3, 23.79], [2.98, 4.44, 23.79], [0.55, 7.28, 23.9], [0.94, 3.13, 23.9], [5.02, 4.62, 25.09], [2.43, 0.48, 25.09], [1.49, 7.4, 25.27], [0.0, 3.26, 25.27], [2.43, 6.03, 25.44], [5.02, 1.89, 25.44], [0.95, 3.33, 26.63], [0.5, 7.54, 26.59], [3.04, 1.97, 26.82], [4.48, 6.24, 26.77], [1.56, 5.21, 27.85], [5.86, 1.12, 27.88], [3.8, 4.06, 27.74], [4.17, 7.71, 28.62], [2.33, 1.34, 29.06], [5.65, 5.09, 29.43], [4.39, 4.0, 29.3], [2.82, 8.1, 29.5], [5.04, 2.5, 29.57], [1.58, 7.07, 29.19], [3.31, 7.93, 31.1], [3.18, 4.44, 30.32], [5.69, 6.92, 30.68], [1.39, 2.9, 30.62], [3.2, 4.06, 56.25], [0.06, 6.28, 55.56], [3.06, 7.98, 55.56], [2.28, 2.02, 54.98], [5.16, 4.12, 54.97], [5.16, 8.22, 54.64], [2.18, 5.91, 54.69], [1.33, 3.85, 54.08], [4.42, 2.11, 54.19], [4.02, 5.1, 53.33], [1.08, 0.87, 53.44], [4.45, 7.96, 52.45], [1.47, 6.35, 52.49], [2.29, 4.19, 51.96], [5.28, 1.8, 51.99], [5.3, 5.96, 51.62], [2.32, 0.04, 51.63], [3.15, 2.19, 51.12], [0.16, 3.81, 51.11], [3.53, 5.08, 50.26], [0.55, 0.94, 50.26], [0.2, 6.34, 49.4], [3.18, 7.97, 49.4], [2.34, 1.83, 48.9], [5.31, 4.18, 48.91], [5.3, 0.03, 48.51], [2.32, 5.98, 48.52], [1.48, 3.82, 48.02], [4.46, 2.19, 48.02], [4.1, 5.08, 47.16], [1.13, 0.93, 47.15], [4.46, 7.97, 46.29], [1.48, 6.33, 46.29], [2.32, 4.18, 45.8], [5.3, 1.83, 45.8], [5.31, 5.98, 45.41], [2.34, 0.03, 45.41], [3.18, 2.19, 44.92], [0.2, 3.82, 44.92], [3.53, 5.08, 44.05], [0.55, 0.94, 44.05], [0.2, 6.34, 43.19], [3.18, 7.97, 43.19], [2.34, 1.83, 42.69], [5.31, 4.18, 42.7], [5.3, 0.03, 42.3], [2.32, 5.98, 42.31], [1.48, 3.82, 41.81], [4.46, 2.19, 41.81], [4.1, 5.08, 40.95], [1.13, 0.93, 40.94], [4.46, 7.97, 40.08], [1.48, 6.33, 40.08], [2.32, 4.18, 39.59], [5.3, 1.83, 39.59], [5.31, 5.98, 39.2], [2.34, 0.03, 39.2], [3.18, 2.19, 38.71], [0.2, 3.82, 38.71], [3.53, 5.08, 37.84], [0.55, 0.94, 37.84], [0.18, 6.34, 36.99], [3.16, 7.96, 36.98], [2.34, 1.82, 36.49], [5.3, 4.18, 36.49], [5.28, 0.03, 36.13], [2.31, 5.97, 36.11], [1.48, 3.82, 35.66], [4.46, 2.19, 35.65], [4.04, 5.03, 34.76], [1.11, 0.92, 34.75], [4.38, 7.93, 33.96], [1.43, 6.32, 33.83], [2.26, 4.15, 33.5], [5.23, 1.77, 33.45], [5.24, 5.94, 33.16], [2.25, 0.09, 33.0], [3.14, 2.23, 32.62], [0.14, 3.82, 32.62], [0.4, 0.71, 31.7]], "relaxed_positions_A": [[4.48, 4.5, 8.27], [2.94, 0.35, 8.26], [0.47, 3.71, 7.75], [0.99, 7.86, 7.75], [4.94, 1.06, 8.82], [2.48, 5.21, 8.81], [1.5, 3.87, 9.02], [5.93, 8.02, 9.03], [2.47, 2.54, 9.18], [4.96, 6.69, 9.2], [0.83, 8.18, 10.45], [0.65, 4.03, 10.45], [2.88, 6.81, 10.55], [4.54, 2.66, 10.55], [1.51, 1.82, 11.61], [5.94, 5.96, 11.61], [3.53, 0.47, 11.76], [3.92, 4.62, 11.76], [2.04, 6.1, 12.95], [5.4, 1.95, 12.95], [4.47, 0.58, 13.12], [2.98, 4.73, 13.12], [5.4, 7.51, 13.3], [2.04, 3.36, 13.3], [3.91, 4.85, 14.5], [3.53, 0.71, 14.5], [5.96, 3.54, 14.6], [1.49, 7.69, 14.6], [4.47, 6.81, 15.7], [2.98, 2.66, 15.7], [0.55, 5.5, 15.8], [0.94, 1.35, 15.8], [5.02, 2.84, 17.0], [2.43, 6.99, 17.0], [1.49, 5.62, 17.17], [0.0, 1.47, 17.17], [2.43, 4.25, 17.35], [5.02, 0.11, 17.35], [0.94, 1.6, 18.54], [0.55, 5.74, 18.54], [2.98, 0.29, 18.65], [4.47, 4.43, 18.65], [1.49, 3.55, 19.74], [0.0, 7.7, 19.74], [3.53, 2.24, 19.85], [3.91, 6.39, 19.85], [2.04, 7.88, 21.05], [5.4, 3.73, 21.05], [4.47, 2.36, 21.22], [2.98, 6.51, 21.22], [5.4, 1.0, 21.4], [2.04, 5.14, 21.4], [3.91, 6.63, 22.59], [3.53, 2.49, 22.59], [5.96, 5.32, 22.7], [1.49, 1.18, 22.7], [4.47, 0.3, 23.79], [2.98, 4.44, 23.79], [0.55, 7.28, 23.9], [0.94, 3.13, 23.9], [5.02, 4.62, 25.09], [2.43, 0.48, 25.09], [1.49, 7.4, 25.27], [0.0, 3.26, 25.27], [2.43, 6.03, 25.44], [5.02, 1.89, 25.44], [0.96, 3.32, 26.63], [0.5, 7.55, 26.59], [3.06, 1.97, 26.84], [4.47, 6.26, 26.76], [1.57, 5.19, 27.81], [5.91, 1.13, 27.9], [3.79, 4.1, 27.76], [4.21, 7.71, 28.64], [2.34, 1.32, 29.05], [5.69, 5.09, 29.42], [4.41, 4.02, 29.3], [2.84, 8.08, 29.49], [5.04, 2.52, 29.55], [1.62, 7.05, 29.11], [3.26, 7.87, 31.1], [3.25, 4.48, 30.37], [5.75, 6.91, 30.67], [1.42, 2.96, 30.52], [3.19, 4.08, 56.26], [0.05, 6.29, 55.56], [3.05, 7.99, 55.57], [2.27, 2.03, 54.99], [5.15, 4.13, 54.98], [5.15, 8.24, 54.65], [2.17, 5.92, 54.69], [1.32, 3.86, 54.09], [4.41, 2.12, 54.2], [4.01, 5.11, 53.34], [1.07, 0.88, 53.44], [4.44, 7.97, 52.46], [1.46, 6.36, 52.49], [2.28, 4.2, 51.97], [5.27, 1.82, 52.0], [5.29, 5.98, 51.63], [2.31, 0.06, 51.64], [3.14, 2.2, 51.13], [0.15, 3.82, 51.12], [3.52, 5.09, 50.27], [0.54, 0.95, 50.27], [0.19, 6.35, 49.4], [3.17, 7.98, 49.4], [2.33, 1.84, 48.91], [5.31, 4.19, 48.91], [5.29, 0.05, 48.52], [2.31, 5.99, 48.52], [1.47, 3.84, 48.03], [4.45, 2.2, 48.03], [4.1, 5.09, 47.17], [1.12, 0.94, 47.16], [4.45, 7.98, 46.3], [1.47, 6.35, 46.3], [2.31, 4.19, 45.81], [5.29, 1.85, 45.81], [5.3, 5.99, 45.42], [2.33, 0.04, 45.41], [3.17, 2.2, 44.93], [0.19, 3.84, 44.92], [3.52, 5.09, 44.06], [0.54, 0.95, 44.06], [0.19, 6.35, 43.19], [3.17, 7.98, 43.19], [2.33, 1.84, 42.7], [5.31, 4.19, 42.7], [5.29, 0.05, 42.31], [2.31, 5.99, 42.31], [1.47, 3.84, 41.82], [4.45, 2.2, 41.82], [4.1, 5.09, 40.96], [1.12, 0.94, 40.95], [4.45, 7.98, 40.09], [1.47, 6.35, 40.09], [2.31, 4.19, 39.6], [5.29, 1.85, 39.6], [5.3, 5.99, 39.21], [2.33, 0.04, 39.2], [3.17, 2.2, 38.71], [0.19, 3.84, 38.71], [3.52, 5.09, 37.85], [0.54, 0.95, 37.85], [0.18, 6.34, 36.98], [3.15, 7.98, 36.99], [2.32, 1.83, 36.48], [5.29, 4.19, 36.49], [5.28, 0.04, 36.12], [2.3, 5.97, 36.1], [1.48, 3.84, 35.63], [4.44, 2.19, 35.63], [4.06, 5.03, 34.75], [1.11, 0.93, 34.73], [4.37, 7.95, 33.94], [1.42, 6.32, 33.82], [2.26, 4.14, 33.46], [5.21, 1.77, 33.46], [5.24, 5.96, 33.14], [2.24, 0.09, 32.96], [3.14, 2.21, 32.57], [0.13, 3.82, 32.56], [0.37, 0.7, 31.66]], "largest_force_eV_per_A": 0.033}, "notes_on_the_results": {"warnings": ["Alone, the slab of Rh₂S₃ has states deep in its gap, as a face that isn't fully reconstructed does. Its bare levels, the dipole and the work may therefore be far from a real surface's, and so may the line-up where the crystals hardly bond.", "The joined cell has next to no gap in r²SCAN, so the offsets depend on how the states there are filled."]}, "run_times": ["structure search with the learned potential PET-MAD and D3 (164 atoms): 563 s on 16 vCPUs (AMD EPYC).", "r²SCAN+rVV10 potentials and edges of a bulk crystal in our DFT code, 2 runs (14 to 20 atoms): 7 s each on 16 vCPUs (AMD EPYC).", "HSE06 band edges of a bulk crystal in our DFT code (14 atoms): 20 s on 16 vCPUs (AMD EPYC).", "HSE06 band edges of a bulk crystal in our DFT code (20 atoms): 10 s on 60 vCPUs (AMD EPYC).", "r²SCAN+rVV10 relaxation of a slab in our DFT code, 3 runs (80 to 164 atoms): 148 to 738 s each on 16 vCPUs (Intel Xeon).", "r²SCAN+rVV10 single point of a slab in our DFT code, 3 runs (80 to 164 atoms): 74 to 644 s each on 16 vCPUs (Intel Xeon)."]}